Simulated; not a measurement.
{"series": "Thermal ALD from Ni(CH2CHCH2)2 and SiHCl3 and then H2", "what_changes": "the film or its face", "about": "These values are gathered from the members' own records, and the series may have further members that aren't given here. A pair of members is compared in the methods that have both. The methods disagree on it if two put it in opposite orders, each by more than any stated margin, and it's otherwise too close to tell if one is within that margin. Signs are counted likewise. A percentage is null where the mean size is within the margin. Agreement between methods doesn't show that they're right.", "quantities": [{"quantity": "the lowest temperature at which the precursor by itself goes on depositing its metal, or a carbide, nitride, oxide or phosphide of it, in K", "methods_and_checks": ["Our own mean-field simulations of thermal ALD on one face of the film, every 25 °C from 50 to 650 °C, with rate constants from plane-wave DFT: rev-vdW-DF2's structures and vibrations, and each functional's single points. Doses are 10 Pa of the precursor for 2 s and 100 Pa of each co-reactant for 10 s. optB88-vdW is close kin to rev-vdW-DF2, and RPBE has no dispersion, which can give a molecule a false barrier to landing. The model has only the film's own surface and buries free carbon only where a quantity says so, so it can miss the decomposition that ends a real window. It assumes that by-products never return, so that an uphill cycle can run, that a dose of Si or B limits itself, and that just one layer of a compound film can react in a cycle, and mixes freely. It also assumes that H and a co-reactant's own species don't crowd the precursor's, though in DFT's layers they do. Many windows rest on that, so a note gives rev-vdW-DF2's value with shared crowding where it differs. Each cycle has its own list of steps, whose choice can change a carbon-bearing precursor's growth hundreds of times, and decide whether there is any. A full layer can jam, since a step's products need their whole size in it, which can give a false lack of growth. Growth can be very sensitive to those sizes: making one residue 7% smaller cut one cycle's a hundredfold, and giving fragments that differ only in H their own sizes, in place of one, moved some onsets by over 200 K, in several functionals alike. Growth counts as the film's where it's near its composition, the precursor doesn't go on depositing with its residues, and no one foreign solid stays favoured, with over one atom a nm² of its foreign elements on the face, through all the doses (in unlimited growth, the precursor's) of the last cycle, or of most of the last ones where they swing. One usually is after some dose, so a real film may be impure. Growth doesn't count as self-limited where a longer dose of the precursor, or of a co-reactant with Al or Zn, was found to raise the deposit steeply, to several layers. All four functionals put every checked deposition from a halide, a carbonyl or RuO4 too far uphill, by about half of its enthalpy's mean size, so a lack of growth, or etching, may be false even where they agree. This model missed our pass mark against published processes (70% of each outcome right, and temperatures within 50 K, better than guessing their median and 75% in order). So did an earlier version, whose cases guided its changes. It ran at its own doses, on flat faces, and is fitted to no case, but wasn't built blind to any. Growth counted, self-limited or not, at any temperature that the paper tried, unless one foreign solid stayed favoured. The figures are rev-vdW-DF2's. Its new cases are too few for a pass. Of 6 processes that grew the metal, it grew it in 3, but all of those are just old cases with one more dose. In 6 that grew an oxide or a nitride, it grew no metal, but nothing else either. For 7 precursors, its temperatures of decomposition were a mean 219 K from the published ones (42% of the absolute temperature; +162 K with its sign), or 120 K (23%; +40 K) if their carbon can become graphite, against 85 K for guessing their median. Many of the published ones are only upper bounds, and one is disputed. On the old cases, which are no test of the changes, it grew the metal in 19 of the 24 that did (RPBE in 4, and rev-vdW-DF2 in 2 if every adsorbate crowds every other), and wrongly in 3 of the 11 that didn't. It was off by 78 K (16%; +58 K) in 18 lowest reported temperatures of growth, against 47 K for guessing, and by 267 K (50%; +255 K) in 8 of decomposition, or 126 K (24%; +37 K) with graphite, against 86 K. Temperatures outside 50 to 650 °C count as those ends, and without graphite 9 of the 15 precursors didn't decompose below 650 °C. Most of the processes that grew the metal burn the ligands of Ru, Rh or Ir, and none confirms the model's growth from a chloride, or of a silicide or an aluminide. The model also missed our pass mark on published processes for Co, Cu, Ni, Pt, W and four nitrides, with no silicide or aluminide among them. They were listed beforehand, but the model was then changed after runs on closely related cycles, and a few weren't calculated. In rev-vdW-DF2 it grew the metal in 13 of 15 that did (7 if every adsorbate crowds every other, and 4 in RPBE), though two of those were only a Cu precursor's own decomposition. The count stayed at 13 until more of nitrogen's steps were added, which made it 14, but that came after these results had been seen, so the gain is no test. It grew the metal in just 2 of 12 more that had been set aside as poorer tests. It grew a conducting nitride in 2 of 10 that did, and only from 450 °C. Of 28 that gave an oxide, another nitride or nothing, it wrongly grew the conductor in 11 (4 with that crowding), and nothing in 14. With O₂ or O₃ as the only co-reactant, all 12 processes of Co, Cu, Ni and W really gave oxides, but it gave the metal in 7. It was off by a mean 122 K (23% of the absolute temperature; +89 K with its sign) in 11 lowest reported temperatures of growth, most of all on the nitrides, against 79 K for guessing their median. In 11 temperatures of decomposition, many only bounds and none on Cu or Ni, it was off by 264 K (51%; +264 K), or 135 K (26%; +84 K) with graphite, against 66 K. Those figures count as 650 °C the 2 that didn't grow below that, and the 7 that didn't decompose (1 with graphite)."], "members": [{"member": "NiSi(010)", "note": "With shared crowding, 523 K. Any metal from the precursor by itself grows at this compound face's rates, though it would soon cover the face, so such growth may be false. As the precursor lands, a ligand already lets go of much of its hold on the metal, so its binding includes that, and its first barriers aren't those of the whole molecule. Whether a search finds such a form is partly chance, and can make similar precursors' binding differ by over 2 eV. The precursor's carbon has no sink in the model's main runs, so any that stays shuts the face, and limits the growth by assumption. A lack of deposition by the precursor alone, or a window's upper end, is therefore no sign that it's stable. In the other limit, if its carbon can also become graphite with no barrier, which may be too easy, the precursor alone first goes on depositing at 150 °C in rev-vdW-DF2. Only bare C atoms and chains become graphite, so any other fragments can jam the face, and delay that by over 100 K. Near or below the simulated amounts of Ni*, DFT's layers rebuild the face or react, so their saturation is unsure, and a real face may go on reacting.", "rev-vdW-DF2": 448.0, "r²SCAN+rVV10": 498.0, "optB88-vdW": 473.0, "RPBE": 473.0}, {"member": "NiSi(111)", "note": "With shared crowding, 673 K. Any metal from the precursor by itself grows at this compound face's rates, though it would soon cover the face, so such growth may be false. The precursor's carbon has no sink in the model's main runs, so any that stays shuts the face, and limits the growth by assumption. A lack of deposition by the precursor alone, or a window's upper end, is therefore no sign that it's stable. In the other limit, if its carbon can also become graphite with no barrier, which may be too easy, the precursor alone first goes on depositing at 325 °C in rev-vdW-DF2. Only bare C atoms and chains become graphite, so any other fragments can jam the face, and delay that by over 100 K.", "rev-vdW-DF2": 573.0, "r²SCAN+rVV10": 598.0, "optB88-vdW": 598.0, "RPBE": 648.0}, {"member": "NiSi₂(111)", "note": "With shared crowding, 548 K. Any metal from the precursor by itself grows at this compound face's rates, though it would soon cover the face, so such growth may be false. The precursor's carbon has no sink in the model's main runs, so any that stays shuts the face, and limits the growth by assumption. A lack of deposition by the precursor alone, or a window's upper end, is therefore no sign that it's stable. In the other limit, if its carbon can also become graphite with no barrier, which may be too easy, the precursor alone first goes on depositing at 250 °C in rev-vdW-DF2. Only bare C atoms and chains become graphite, so any other fragments can jam the face, and delay that by over 100 K. Near or below the simulated amounts of Ni* and CH2CHCH2*, DFT's layers rebuild the face or react, so their saturation is unsure, and a real face may go on reacting.", "rev-vdW-DF2": 523.0, "r²SCAN+rVV10": 523.0, "optB88-vdW": 523.0, "RPBE": 498.0}, {"member": "δ-Ni₂Si(100)", "note": "With shared crowding, 323 K. Any metal from the precursor by itself grows at this compound face's rates, though it would soon cover the face, so such growth may be false. As the precursor lands, a ligand already lets go of much of its hold on the metal, so its binding includes that, and its first barriers aren't those of the whole molecule. Whether a search finds such a form is partly chance, and can make similar precursors' binding differ by over 2 eV. The precursor's carbon has no sink in the model's main runs, so any that stays shuts the face, and limits the growth by assumption. A lack of deposition by the precursor alone, or a window's upper end, is therefore no sign that it's stable. In the other limit, if its carbon can also become graphite with no barrier, which may be too easy, the precursor alone first goes on depositing at 125 °C in rev-vdW-DF2. Only bare C atoms and chains become graphite, so any other fragments can jam the face, and delay that by over 100 K.", "rev-vdW-DF2": 398.0, "r²SCAN+rVV10": 423.0, "optB88-vdW": 398.0, "RPBE": 373.0}], "agreement": {"margin": 25.0, "all methods but RPBE": {"on_each_member's_sign": {"agree": 4, "disagree": 0}, "on_each_pair's_order": {"agree": 5, "disagree": 0, "too_close_to_tell": 1}}, "all methods": {"on_each_member's_sign": {"agree": 4, "disagree": 0}, "on_each_pair's_order": {"agree": 5, "disagree": 0, "too_close_to_tell": 1}}, "r²SCAN+rVV10 against rev-vdW-DF2": {"on_each_member's_sign": {"agree": 4, "disagree": 0}, "on_each_pair's_order": {"agree": 5, "disagree": 0, "too_close_to_tell": 1}, "mean_difference": 25.0, "mean_absolute_difference_as_percent_of_the_mean_size": 5.1, "mean_absolute_difference_in_changes_between_members_as_percent_of_their_mean_size": 25.0}, "optB88-vdW against rev-vdW-DF2": {"on_each_member's_sign": {"agree": 4, "disagree": 0}, "on_each_pair's_order": {"agree": 6, "disagree": 0}, "mean_difference": 12.5, "mean_absolute_difference_as_percent_of_the_mean_size": 2.6, "mean_absolute_difference_in_changes_between_members_as_percent_of_their_mean_size": 16.7}, "RPBE against rev-vdW-DF2": {"on_each_member's_sign": {"agree": 4, "disagree": 0}, "on_each_pair's_order": {"agree": 5, "disagree": 0, "too_close_to_tell": 1}, "mean_difference": 12.5, "mean_absolute_difference_as_percent_of_the_mean_size": 7.7, "mean_absolute_difference_in_changes_between_members_as_percent_of_their_mean_size": 58.3}}}, {"quantity": "the lowest temperature at which one dose of the precursor by itself leaves a C atom a nm² in broken ligands, in K", "methods_and_checks": ["Our own mean-field simulations of thermal ALD on one face of the film, every 25 °C from 50 to 650 °C, with rate constants from plane-wave DFT: rev-vdW-DF2's structures and vibrations, and each functional's single points. Doses are 10 Pa of the precursor for 2 s and 100 Pa of each co-reactant for 10 s. optB88-vdW is close kin to rev-vdW-DF2, and RPBE has no dispersion, which can give a molecule a false barrier to landing. The model has only the film's own surface and buries free carbon only where a quantity says so, so it can miss the decomposition that ends a real window. It assumes that by-products never return, so that an uphill cycle can run, that a dose of Si or B limits itself, and that just one layer of a compound film can react in a cycle, and mixes freely. It also assumes that H and a co-reactant's own species don't crowd the precursor's, though in DFT's layers they do. Many windows rest on that, so a note gives rev-vdW-DF2's value with shared crowding where it differs. Each cycle has its own list of steps, whose choice can change a carbon-bearing precursor's growth hundreds of times, and decide whether there is any. A full layer can jam, since a step's products need their whole size in it, which can give a false lack of growth. Growth can be very sensitive to those sizes: making one residue 7% smaller cut one cycle's a hundredfold, and giving fragments that differ only in H their own sizes, in place of one, moved some onsets by over 200 K, in several functionals alike. Growth counts as the film's where it's near its composition, the precursor doesn't go on depositing with its residues, and no one foreign solid stays favoured, with over one atom a nm² of its foreign elements on the face, through all the doses (in unlimited growth, the precursor's) of the last cycle, or of most of the last ones where they swing. One usually is after some dose, so a real film may be impure. Growth doesn't count as self-limited where a longer dose of the precursor, or of a co-reactant with Al or Zn, was found to raise the deposit steeply, to several layers. All four functionals put every checked deposition from a halide, a carbonyl or RuO4 too far uphill, by about half of its enthalpy's mean size, so a lack of growth, or etching, may be false even where they agree. This model missed our pass mark against published processes (70% of each outcome right, and temperatures within 50 K, better than guessing their median and 75% in order). So did an earlier version, whose cases guided its changes. It ran at its own doses, on flat faces, and is fitted to no case, but wasn't built blind to any. Growth counted, self-limited or not, at any temperature that the paper tried, unless one foreign solid stayed favoured. The figures are rev-vdW-DF2's. Its new cases are too few for a pass. Of 6 processes that grew the metal, it grew it in 3, but all of those are just old cases with one more dose. In 6 that grew an oxide or a nitride, it grew no metal, but nothing else either. For 7 precursors, its temperatures of decomposition were a mean 219 K from the published ones (42% of the absolute temperature; +162 K with its sign), or 120 K (23%; +40 K) if their carbon can become graphite, against 85 K for guessing their median. Many of the published ones are only upper bounds, and one is disputed. On the old cases, which are no test of the changes, it grew the metal in 19 of the 24 that did (RPBE in 4, and rev-vdW-DF2 in 2 if every adsorbate crowds every other), and wrongly in 3 of the 11 that didn't. It was off by 78 K (16%; +58 K) in 18 lowest reported temperatures of growth, against 47 K for guessing, and by 267 K (50%; +255 K) in 8 of decomposition, or 126 K (24%; +37 K) with graphite, against 86 K. Temperatures outside 50 to 650 °C count as those ends, and without graphite 9 of the 15 precursors didn't decompose below 650 °C. Most of the processes that grew the metal burn the ligands of Ru, Rh or Ir, and none confirms the model's growth from a chloride, or of a silicide or an aluminide. The model also missed our pass mark on published processes for Co, Cu, Ni, Pt, W and four nitrides, with no silicide or aluminide among them. They were listed beforehand, but the model was then changed after runs on closely related cycles, and a few weren't calculated. In rev-vdW-DF2 it grew the metal in 13 of 15 that did (7 if every adsorbate crowds every other, and 4 in RPBE), though two of those were only a Cu precursor's own decomposition. The count stayed at 13 until more of nitrogen's steps were added, which made it 14, but that came after these results had been seen, so the gain is no test. It grew the metal in just 2 of 12 more that had been set aside as poorer tests. It grew a conducting nitride in 2 of 10 that did, and only from 450 °C. Of 28 that gave an oxide, another nitride or nothing, it wrongly grew the conductor in 11 (4 with that crowding), and nothing in 14. With O₂ or O₃ as the only co-reactant, all 12 processes of Co, Cu, Ni and W really gave oxides, but it gave the metal in 7. It was off by a mean 122 K (23% of the absolute temperature; +89 K with its sign) in 11 lowest reported temperatures of growth, most of all on the nitrides, against 79 K for guessing their median. In 11 temperatures of decomposition, many only bounds and none on Cu or Ni, it was off by 264 K (51%; +264 K), or 135 K (26%; +84 K) with graphite, against 66 K. Those figures count as 650 °C the 2 that didn't grow below that, and the 7 that didn't decompose (1 with graphite)."], "members": [{"member": "NiSi(010)", "note": "Perhaps lower in rev-vdW-DF2, r²SCAN+rVV10, optB88-vdW and RPBE. With shared crowding, 373 K. Any metal from the precursor by itself grows at this compound face's rates, though it would soon cover the face, so such growth may be false. As the precursor lands, a ligand already lets go of much of its hold on the metal, so its binding includes that, and its first barriers aren't those of the whole molecule. Whether a search finds such a form is partly chance, and can make similar precursors' binding differ by over 2 eV. The precursor's carbon has no sink in the model's main runs, so any that stays shuts the face, and limits the growth by assumption. A lack of deposition by the precursor alone, or a window's upper end, is therefore no sign that it's stable. In the other limit, if its carbon can also become graphite with no barrier, which may be too easy, the precursor alone first goes on depositing at 150 °C in rev-vdW-DF2. Only bare C atoms and chains become graphite, so any other fragments can jam the face, and delay that by over 100 K. Near or below the simulated amounts of Ni*, DFT's layers rebuild the face or react, so their saturation is unsure, and a real face may go on reacting.", "rev-vdW-DF2": 323.0, "r²SCAN+rVV10": 323.0, "optB88-vdW": 323.0, "RPBE": 323.0}, {"member": "NiSi(111)", "note": "Perhaps lower in rev-vdW-DF2, r²SCAN+rVV10, optB88-vdW and RPBE. With shared crowding, 548 K. Any metal from the precursor by itself grows at this compound face's rates, though it would soon cover the face, so such growth may be false. The precursor's carbon has no sink in the model's main runs, so any that stays shuts the face, and limits the growth by assumption. A lack of deposition by the precursor alone, or a window's upper end, is therefore no sign that it's stable. In the other limit, if its carbon can also become graphite with no barrier, which may be too easy, the precursor alone first goes on depositing at 325 °C in rev-vdW-DF2. Only bare C atoms and chains become graphite, so any other fragments can jam the face, and delay that by over 100 K.", "rev-vdW-DF2": 323.0, "r²SCAN+rVV10": 323.0, "optB88-vdW": 323.0, "RPBE": 323.0}, {"member": "NiSi₂(111)", "note": "Perhaps lower in rev-vdW-DF2, r²SCAN+rVV10, optB88-vdW and RPBE. With shared crowding, 473 K. Any metal from the precursor by itself grows at this compound face's rates, though it would soon cover the face, so such growth may be false. The precursor's carbon has no sink in the model's main runs, so any that stays shuts the face, and limits the growth by assumption. A lack of deposition by the precursor alone, or a window's upper end, is therefore no sign that it's stable. In the other limit, if its carbon can also become graphite with no barrier, which may be too easy, the precursor alone first goes on depositing at 250 °C in rev-vdW-DF2. Only bare C atoms and chains become graphite, so any other fragments can jam the face, and delay that by over 100 K. Near or below the simulated amounts of Ni* and CH2CHCH2*, DFT's layers rebuild the face or react, so their saturation is unsure, and a real face may go on reacting.", "rev-vdW-DF2": 323.0, "r²SCAN+rVV10": 323.0, "optB88-vdW": 323.0, "RPBE": 323.0}, {"member": "δ-Ni₂Si(100)", "note": "Perhaps lower in rev-vdW-DF2, r²SCAN+rVV10, optB88-vdW and RPBE. Any metal from the precursor by itself grows at this compound face's rates, though it would soon cover the face, so such growth may be false. As the precursor lands, a ligand already lets go of much of its hold on the metal, so its binding includes that, and its first barriers aren't those of the whole molecule. Whether a search finds such a form is partly chance, and can make similar precursors' binding differ by over 2 eV. The precursor's carbon has no sink in the model's main runs, so any that stays shuts the face, and limits the growth by assumption. A lack of deposition by the precursor alone, or a window's upper end, is therefore no sign that it's stable. In the other limit, if its carbon can also become graphite with no barrier, which may be too easy, the precursor alone first goes on depositing at 125 °C in rev-vdW-DF2. Only bare C atoms and chains become graphite, so any other fragments can jam the face, and delay that by over 100 K.", "rev-vdW-DF2": 323.0, "r²SCAN+rVV10": 323.0, "optB88-vdW": 323.0, "RPBE": 323.0}], "agreement": {"margin": 25.0, "all methods but RPBE": {"on_each_member's_sign": {"agree": 4, "disagree": 0}, "on_each_pair's_order": {"agree": 0, "disagree": 0, "too_close_to_tell": 6}}, "all methods": {"on_each_member's_sign": {"agree": 4, "disagree": 0}, "on_each_pair's_order": {"agree": 0, "disagree": 0, "too_close_to_tell": 6}}, "r²SCAN+rVV10 against rev-vdW-DF2": {"on_each_member's_sign": {"agree": 4, "disagree": 0}, "on_each_pair's_order": {"agree": 0, "disagree": 0, "too_close_to_tell": 6}, "mean_difference": 0.0, "mean_absolute_difference_as_percent_of_the_mean_size": 0.0, "mean_absolute_difference_in_changes_between_members_as_percent_of_their_mean_size": null}, "optB88-vdW against rev-vdW-DF2": {"on_each_member's_sign": {"agree": 4, "disagree": 0}, "on_each_pair's_order": {"agree": 0, "disagree": 0, "too_close_to_tell": 6}, "mean_difference": 0.0, "mean_absolute_difference_as_percent_of_the_mean_size": 0.0, "mean_absolute_difference_in_changes_between_members_as_percent_of_their_mean_size": null}, "RPBE against rev-vdW-DF2": {"on_each_member's_sign": {"agree": 4, "disagree": 0}, "on_each_pair's_order": {"agree": 0, "disagree": 0, "too_close_to_tell": 6}, "mean_difference": 0.0, "mean_absolute_difference_as_percent_of_the_mean_size": 0.0, "mean_absolute_difference_in_changes_between_members_as_percent_of_their_mean_size": null}}}, {"quantity": "the lowest temperature at which the precursor by itself goes on depositing if its carbon can also become graphite with no barrier, in K", "methods_and_checks": ["Our own mean-field simulations of thermal ALD on one face of the film, every 25 °C from 50 to 650 °C, with rate constants from plane-wave DFT: rev-vdW-DF2's structures and vibrations, and each functional's single points. Doses are 10 Pa of the precursor for 2 s and 100 Pa of each co-reactant for 10 s. optB88-vdW is close kin to rev-vdW-DF2, and RPBE has no dispersion, which can give a molecule a false barrier to landing. The model has only the film's own surface and buries free carbon only where a quantity says so, so it can miss the decomposition that ends a real window. It assumes that by-products never return, so that an uphill cycle can run, that a dose of Si or B limits itself, and that just one layer of a compound film can react in a cycle, and mixes freely. It also assumes that H and a co-reactant's own species don't crowd the precursor's, though in DFT's layers they do. Many windows rest on that, so a note gives rev-vdW-DF2's value with shared crowding where it differs. Each cycle has its own list of steps, whose choice can change a carbon-bearing precursor's growth hundreds of times, and decide whether there is any. A full layer can jam, since a step's products need their whole size in it, which can give a false lack of growth. Growth can be very sensitive to those sizes: making one residue 7% smaller cut one cycle's a hundredfold, and giving fragments that differ only in H their own sizes, in place of one, moved some onsets by over 200 K, in several functionals alike. Growth counts as the film's where it's near its composition, the precursor doesn't go on depositing with its residues, and no one foreign solid stays favoured, with over one atom a nm² of its foreign elements on the face, through all the doses (in unlimited growth, the precursor's) of the last cycle, or of most of the last ones where they swing. One usually is after some dose, so a real film may be impure. Growth doesn't count as self-limited where a longer dose of the precursor, or of a co-reactant with Al or Zn, was found to raise the deposit steeply, to several layers. All four functionals put every checked deposition from a halide, a carbonyl or RuO4 too far uphill, by about half of its enthalpy's mean size, so a lack of growth, or etching, may be false even where they agree. This model missed our pass mark against published processes (70% of each outcome right, and temperatures within 50 K, better than guessing their median and 75% in order). So did an earlier version, whose cases guided its changes. It ran at its own doses, on flat faces, and is fitted to no case, but wasn't built blind to any. Growth counted, self-limited or not, at any temperature that the paper tried, unless one foreign solid stayed favoured. The figures are rev-vdW-DF2's. Its new cases are too few for a pass. Of 6 processes that grew the metal, it grew it in 3, but all of those are just old cases with one more dose. In 6 that grew an oxide or a nitride, it grew no metal, but nothing else either. For 7 precursors, its temperatures of decomposition were a mean 219 K from the published ones (42% of the absolute temperature; +162 K with its sign), or 120 K (23%; +40 K) if their carbon can become graphite, against 85 K for guessing their median. Many of the published ones are only upper bounds, and one is disputed. On the old cases, which are no test of the changes, it grew the metal in 19 of the 24 that did (RPBE in 4, and rev-vdW-DF2 in 2 if every adsorbate crowds every other), and wrongly in 3 of the 11 that didn't. It was off by 78 K (16%; +58 K) in 18 lowest reported temperatures of growth, against 47 K for guessing, and by 267 K (50%; +255 K) in 8 of decomposition, or 126 K (24%; +37 K) with graphite, against 86 K. Temperatures outside 50 to 650 °C count as those ends, and without graphite 9 of the 15 precursors didn't decompose below 650 °C. Most of the processes that grew the metal burn the ligands of Ru, Rh or Ir, and none confirms the model's growth from a chloride, or of a silicide or an aluminide. The model also missed our pass mark on published processes for Co, Cu, Ni, Pt, W and four nitrides, with no silicide or aluminide among them. They were listed beforehand, but the model was then changed after runs on closely related cycles, and a few weren't calculated. In rev-vdW-DF2 it grew the metal in 13 of 15 that did (7 if every adsorbate crowds every other, and 4 in RPBE), though two of those were only a Cu precursor's own decomposition. The count stayed at 13 until more of nitrogen's steps were added, which made it 14, but that came after these results had been seen, so the gain is no test. It grew the metal in just 2 of 12 more that had been set aside as poorer tests. It grew a conducting nitride in 2 of 10 that did, and only from 450 °C. Of 28 that gave an oxide, another nitride or nothing, it wrongly grew the conductor in 11 (4 with that crowding), and nothing in 14. With O₂ or O₃ as the only co-reactant, all 12 processes of Co, Cu, Ni and W really gave oxides, but it gave the metal in 7. It was off by a mean 122 K (23% of the absolute temperature; +89 K with its sign) in 11 lowest reported temperatures of growth, most of all on the nitrides, against 79 K for guessing their median. In 11 temperatures of decomposition, many only bounds and none on Cu or Ni, it was off by 264 K (51%; +264 K), or 135 K (26%; +84 K) with graphite, against 66 K. Those figures count as 650 °C the 2 that didn't grow below that, and the 7 that didn't decompose (1 with graphite)."], "members": [{"member": "NiSi(010)", "note": "With shared crowding, 523 K. Any metal from the precursor by itself grows at this compound face's rates, though it would soon cover the face, so such growth may be false. As the precursor lands, a ligand already lets go of much of its hold on the metal, so its binding includes that, and its first barriers aren't those of the whole molecule. Whether a search finds such a form is partly chance, and can make similar precursors' binding differ by over 2 eV. The precursor's carbon has no sink in the model's main runs, so any that stays shuts the face, and limits the growth by assumption. A lack of deposition by the precursor alone, or a window's upper end, is therefore no sign that it's stable. In the other limit, if its carbon can also become graphite with no barrier, which may be too easy, the precursor alone first goes on depositing at 150 °C in rev-vdW-DF2. Only bare C atoms and chains become graphite, so any other fragments can jam the face, and delay that by over 100 K. Near or below the simulated amounts of Ni*, DFT's layers rebuild the face or react, so their saturation is unsure, and a real face may go on reacting.", "rev-vdW-DF2": 423.0, "r²SCAN+rVV10": 448.0, "optB88-vdW": 423.0, "RPBE": 498.0}, {"member": "NiSi(111)", "note": "With shared crowding, 673 K. Any metal from the precursor by itself grows at this compound face's rates, though it would soon cover the face, so such growth may be false. The precursor's carbon has no sink in the model's main runs, so any that stays shuts the face, and limits the growth by assumption. A lack of deposition by the precursor alone, or a window's upper end, is therefore no sign that it's stable. In the other limit, if its carbon can also become graphite with no barrier, which may be too easy, the precursor alone first goes on depositing at 325 °C in rev-vdW-DF2. Only bare C atoms and chains become graphite, so any other fragments can jam the face, and delay that by over 100 K.", "rev-vdW-DF2": 598.0, "r²SCAN+rVV10": 598.0, "optB88-vdW": 598.0, "RPBE": 623.0}, {"member": "NiSi₂(111)", "note": "With shared crowding, 548 K. Any metal from the precursor by itself grows at this compound face's rates, though it would soon cover the face, so such growth may be false. The precursor's carbon has no sink in the model's main runs, so any that stays shuts the face, and limits the growth by assumption. A lack of deposition by the precursor alone, or a window's upper end, is therefore no sign that it's stable. In the other limit, if its carbon can also become graphite with no barrier, which may be too easy, the precursor alone first goes on depositing at 250 °C in rev-vdW-DF2. Only bare C atoms and chains become graphite, so any other fragments can jam the face, and delay that by over 100 K. Near or below the simulated amounts of Ni* and CH2CHCH2*, DFT's layers rebuild the face or react, so their saturation is unsure, and a real face may go on reacting.", "rev-vdW-DF2": 523.0, "r²SCAN+rVV10": 523.0, "optB88-vdW": 523.0, "RPBE": 498.0}, {"member": "δ-Ni₂Si(100)", "note": "With shared crowding, 323 K. Any metal from the precursor by itself grows at this compound face's rates, though it would soon cover the face, so such growth may be false. As the precursor lands, a ligand already lets go of much of its hold on the metal, so its binding includes that, and its first barriers aren't those of the whole molecule. Whether a search finds such a form is partly chance, and can make similar precursors' binding differ by over 2 eV. The precursor's carbon has no sink in the model's main runs, so any that stays shuts the face, and limits the growth by assumption. A lack of deposition by the precursor alone, or a window's upper end, is therefore no sign that it's stable. In the other limit, if its carbon can also become graphite with no barrier, which may be too easy, the precursor alone first goes on depositing at 125 °C in rev-vdW-DF2. Only bare C atoms and chains become graphite, so any other fragments can jam the face, and delay that by over 100 K.", "rev-vdW-DF2": 398.0, "r²SCAN+rVV10": 423.0, "optB88-vdW": 398.0, "RPBE": 373.0}], "agreement": {"margin": 25.0, "all methods but RPBE": {"on_each_member's_sign": {"agree": 4, "disagree": 0}, "on_each_pair's_order": {"agree": 5, "disagree": 0, "too_close_to_tell": 1}}, "all methods": {"on_each_member's_sign": {"agree": 4, "disagree": 0}, "on_each_pair's_order": {"agree": 4, "disagree": 0, "too_close_to_tell": 2}}, "r²SCAN+rVV10 against rev-vdW-DF2": {"on_each_member's_sign": {"agree": 4, "disagree": 0}, "on_each_pair's_order": {"agree": 5, "disagree": 0, "too_close_to_tell": 1}, "mean_difference": 12.5, "mean_absolute_difference_as_percent_of_the_mean_size": 2.6, "mean_absolute_difference_in_changes_between_members_as_percent_of_their_mean_size": 14.3}, "optB88-vdW against rev-vdW-DF2": {"on_each_member's_sign": {"agree": 4, "disagree": 0}, "on_each_pair's_order": {"agree": 5, "disagree": 0, "too_close_to_tell": 1}, "mean_difference": 0.0, "mean_absolute_difference_as_percent_of_the_mean_size": 0.0, "mean_absolute_difference_in_changes_between_members_as_percent_of_their_mean_size": 0.0}, "RPBE against rev-vdW-DF2": {"on_each_member's_sign": {"agree": 4, "disagree": 0}, "on_each_pair's_order": {"agree": 4, "disagree": 0, "too_close_to_tell": 2}, "mean_difference": 12.5, "mean_absolute_difference_as_percent_of_the_mean_size": 7.7, "mean_absolute_difference_in_changes_between_members_as_percent_of_their_mean_size": 50.0}}}, {"quantity": "the width of the film's window of self-limited growth up to 400 °C, in K (25 for each temperature in it)", "methods_and_checks": ["Our own mean-field simulations of thermal ALD on one face of the film, every 25 °C from 50 to 650 °C, with rate constants from plane-wave DFT: rev-vdW-DF2's structures and vibrations, and each functional's single points. Doses are 10 Pa of the precursor for 2 s and 100 Pa of each co-reactant for 10 s. optB88-vdW is close kin to rev-vdW-DF2, and RPBE has no dispersion, which can give a molecule a false barrier to landing. The model has only the film's own surface and buries free carbon only where a quantity says so, so it can miss the decomposition that ends a real window. It assumes that by-products never return, so that an uphill cycle can run, that a dose of Si or B limits itself, and that just one layer of a compound film can react in a cycle, and mixes freely. It also assumes that H and a co-reactant's own species don't crowd the precursor's, though in DFT's layers they do. Many windows rest on that, so a note gives rev-vdW-DF2's value with shared crowding where it differs. Each cycle has its own list of steps, whose choice can change a carbon-bearing precursor's growth hundreds of times, and decide whether there is any. A full layer can jam, since a step's products need their whole size in it, which can give a false lack of growth. Growth can be very sensitive to those sizes: making one residue 7% smaller cut one cycle's a hundredfold, and giving fragments that differ only in H their own sizes, in place of one, moved some onsets by over 200 K, in several functionals alike. Growth counts as the film's where it's near its composition, the precursor doesn't go on depositing with its residues, and no one foreign solid stays favoured, with over one atom a nm² of its foreign elements on the face, through all the doses (in unlimited growth, the precursor's) of the last cycle, or of most of the last ones where they swing. One usually is after some dose, so a real film may be impure. Growth doesn't count as self-limited where a longer dose of the precursor, or of a co-reactant with Al or Zn, was found to raise the deposit steeply, to several layers. All four functionals put every checked deposition from a halide, a carbonyl or RuO4 too far uphill, by about half of its enthalpy's mean size, so a lack of growth, or etching, may be false even where they agree. This model missed our pass mark against published processes (70% of each outcome right, and temperatures within 50 K, better than guessing their median and 75% in order). So did an earlier version, whose cases guided its changes. It ran at its own doses, on flat faces, and is fitted to no case, but wasn't built blind to any. Growth counted, self-limited or not, at any temperature that the paper tried, unless one foreign solid stayed favoured. The figures are rev-vdW-DF2's. Its new cases are too few for a pass. Of 6 processes that grew the metal, it grew it in 3, but all of those are just old cases with one more dose. In 6 that grew an oxide or a nitride, it grew no metal, but nothing else either. For 7 precursors, its temperatures of decomposition were a mean 219 K from the published ones (42% of the absolute temperature; +162 K with its sign), or 120 K (23%; +40 K) if their carbon can become graphite, against 85 K for guessing their median. Many of the published ones are only upper bounds, and one is disputed. On the old cases, which are no test of the changes, it grew the metal in 19 of the 24 that did (RPBE in 4, and rev-vdW-DF2 in 2 if every adsorbate crowds every other), and wrongly in 3 of the 11 that didn't. It was off by 78 K (16%; +58 K) in 18 lowest reported temperatures of growth, against 47 K for guessing, and by 267 K (50%; +255 K) in 8 of decomposition, or 126 K (24%; +37 K) with graphite, against 86 K. Temperatures outside 50 to 650 °C count as those ends, and without graphite 9 of the 15 precursors didn't decompose below 650 °C. Most of the processes that grew the metal burn the ligands of Ru, Rh or Ir, and none confirms the model's growth from a chloride, or of a silicide or an aluminide. The model also missed our pass mark on published processes for Co, Cu, Ni, Pt, W and four nitrides, with no silicide or aluminide among them. They were listed beforehand, but the model was then changed after runs on closely related cycles, and a few weren't calculated. In rev-vdW-DF2 it grew the metal in 13 of 15 that did (7 if every adsorbate crowds every other, and 4 in RPBE), though two of those were only a Cu precursor's own decomposition. The count stayed at 13 until more of nitrogen's steps were added, which made it 14, but that came after these results had been seen, so the gain is no test. It grew the metal in just 2 of 12 more that had been set aside as poorer tests. It grew a conducting nitride in 2 of 10 that did, and only from 450 °C. Of 28 that gave an oxide, another nitride or nothing, it wrongly grew the conductor in 11 (4 with that crowding), and nothing in 14. With O₂ or O₃ as the only co-reactant, all 12 processes of Co, Cu, Ni and W really gave oxides, but it gave the metal in 7. It was off by a mean 122 K (23% of the absolute temperature; +89 K with its sign) in 11 lowest reported temperatures of growth, most of all on the nitrides, against 79 K for guessing their median. In 11 temperatures of decomposition, many only bounds and none on Cu or Ni, it was off by 264 K (51%; +264 K), or 135 K (26%; +84 K) with graphite, against 66 K. Those figures count as 650 °C the 2 that didn't grow below that, and the 7 that didn't decompose (1 with graphite)."], "members": [{"member": "NiSi(010)", "note": "Any metal from the precursor by itself grows at this compound face's rates, though it would soon cover the face, so such growth may be false. As the precursor lands, a ligand already lets go of much of its hold on the metal, so its binding includes that, and its first barriers aren't those of the whole molecule. Whether a search finds such a form is partly chance, and can make similar precursors' binding differ by over 2 eV. The precursor's carbon has no sink in the model's main runs, so any that stays shuts the face, and limits the growth by assumption. A lack of deposition by the precursor alone, or a window's upper end, is therefore no sign that it's stable. In the other limit, if its carbon can also become graphite with no barrier, which may be too easy, the precursor alone first goes on depositing at 150 °C in rev-vdW-DF2. Only bare C atoms and chains become graphite, so any other fragments can jam the face, and delay that by over 100 K. NiCl2 leaves as fast as its vapour pressure in the model allows at 325 to 425 °C in r²SCAN+rVV10. That rate is an upper bound, and the pressure can be several powers of ten off, so any etching, onset or end of growth there is unsure. Near or below the simulated amounts of Ni*, DFT's layers rebuild the face or react, so their saturation is unsure, and a real face may go on reacting.", "rev-vdW-DF2": 0.0, "r²SCAN+rVV10": 0.0, "optB88-vdW": 0.0, "RPBE": 0.0}, {"member": "NiSi(111)", "note": "Any metal from the precursor by itself grows at this compound face's rates, though it would soon cover the face, so such growth may be false. The precursor's carbon has no sink in the model's main runs, so any that stays shuts the face, and limits the growth by assumption. A lack of deposition by the precursor alone, or a window's upper end, is therefore no sign that it's stable. In the other limit, if its carbon can also become graphite with no barrier, which may be too easy, the precursor alone first goes on depositing at 325 °C in rev-vdW-DF2. Only bare C atoms and chains become graphite, so any other fragments can jam the face, and delay that by over 100 K. At 275 °C in RPBE, where no growth is given, Ni starts to deposit within 200 more cycles, though perhaps not as the pure film. A functional was run so long at one temperature at most, so growth may start late at others too.", "rev-vdW-DF2": 0.0, "r²SCAN+rVV10": 0.0, "optB88-vdW": 0.0, "RPBE": 0.0}, {"member": "NiSi₂(111)", "note": "Any metal from the precursor by itself grows at this compound face's rates, though it would soon cover the face, so such growth may be false. The precursor's carbon has no sink in the model's main runs, so any that stays shuts the face, and limits the growth by assumption. A lack of deposition by the precursor alone, or a window's upper end, is therefore no sign that it's stable. In the other limit, if its carbon can also become graphite with no barrier, which may be too easy, the precursor alone first goes on depositing at 250 °C in rev-vdW-DF2. Only bare C atoms and chains become graphite, so any other fragments can jam the face, and delay that by over 100 K. At 225 °C in RPBE, where no growth is given, Ni starts to deposit within 200 more cycles, though perhaps not as the pure film. A functional was run so long at one temperature at most, so growth may start late at others too. Near or below the simulated amounts of Ni*, CH2CHCH2* and Cl*, DFT's layers rebuild the face or react, so their saturation is unsure, and a real face may go on reacting.", "rev-vdW-DF2": 0.0, "r²SCAN+rVV10": 0.0, "optB88-vdW": 0.0, "RPBE": 0.0}, {"member": "δ-Ni₂Si(100)", "note": "With shared crowding, 0 K. The precursor's own deposition leaves 50 K of rev-vdW-DF2's window if its carbon can also become graphite with no barrier. At 150 °C rev-vdW-DF2 favours solid C after Ni(CH2CHCH2)2, by 1.29 eV an atom; and C after SiHCl3, by 1.08 eV an atom. The model keeps such atoms on top, for another dose to remove, so a real film may be less pure, or that solid. Any metal from the precursor by itself grows at this compound face's rates, though it would soon cover the face, so such growth may be false. As the precursor lands, a ligand already lets go of much of its hold on the metal, so its binding includes that, and its first barriers aren't those of the whole molecule. Whether a search finds such a form is partly chance, and can make similar precursors' binding differ by over 2 eV. The precursor's carbon has no sink in the model's main runs, so any that stays shuts the face, and limits the growth by assumption. A lack of deposition by the precursor alone, or a window's upper end, is therefore no sign that it's stable. In the other limit, if its carbon can also become graphite with no barrier, which may be too easy, the precursor alone first goes on depositing at 125 °C in rev-vdW-DF2. Only bare C atoms and chains become graphite, so any other fragments can jam the face, and delay that by over 100 K. NiCl2 leaves as fast as its vapour pressure in the model allows at 350 to 600 °C in r²SCAN+rVV10. That rate is an upper bound, and the pressure can be several powers of ten off, so any etching, onset or end of growth there is unsure. Growth counts as self-limited at 150 to 200 °C in optB88-vdW, though it's unlimited at a lower temperature. Only thresholds tell the two apart, so it may still rise in step with the dose. In rev-vdW-DF2 at 200 to 225 °C a dose converts or removes nearly all of the main solid in the one layer within reach, so with a deeper reach it might go on.", "rev-vdW-DF2": 125.0, "r²SCAN+rVV10": 50.0, "optB88-vdW": 75.0, "RPBE": 0.0}], "agreement": {"margin": 25.0, "all methods but RPBE": {"on_each_member's_sign": {"agree": 1, "disagree": 0, "too_close_to_tell": 3}, "on_each_pair's_order": {"agree": 3, "disagree": 0, "too_close_to_tell": 3}}, "all methods": {"on_each_member's_sign": {"agree": 0, "disagree": 0, "too_close_to_tell": 4}, "on_each_pair's_order": {"agree": 0, "disagree": 0, "too_close_to_tell": 6}}, "r²SCAN+rVV10 against rev-vdW-DF2": {"on_each_member's_sign": {"agree": 1, "disagree": 0, "too_close_to_tell": 3}, "on_each_pair's_order": {"agree": 3, "disagree": 0, "too_close_to_tell": 3}, "mean_difference": -18.8, "mean_absolute_difference_as_percent_of_the_mean_size": 60.0, "mean_absolute_difference_in_changes_between_members_as_percent_of_their_mean_size": 60.0}, "optB88-vdW against rev-vdW-DF2": {"on_each_member's_sign": {"agree": 1, "disagree": 0, "too_close_to_tell": 3}, "on_each_pair's_order": {"agree": 3, "disagree": 0, "too_close_to_tell": 3}, "mean_difference": -12.5, "mean_absolute_difference_as_percent_of_the_mean_size": 40.0, "mean_absolute_difference_in_changes_between_members_as_percent_of_their_mean_size": 40.0}, "RPBE against rev-vdW-DF2": {"on_each_member's_sign": {"agree": 0, "disagree": 0, "too_close_to_tell": 4}, "on_each_pair's_order": {"agree": 0, "disagree": 0, "too_close_to_tell": 6}, "mean_difference": -31.2, "mean_absolute_difference_as_percent_of_the_mean_size": 100.0, "mean_absolute_difference_in_changes_between_members_as_percent_of_their_mean_size": 100.0}}}]}